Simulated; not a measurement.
{"material": "F-43m GaP(100) on Pbcn Rh₂O₃(100)", "family": "junctions of semiconductors and insulators", "design": {"substrate": "Rh2O3", "film": "GaP", "fit": 1}, "method": "One abrupt interface between two stoichiometric slabs in vacuum, at 0 K, with the film strained to the substrate. Indices are on the axes of each space group's standard setting. Each crystal was relaxed beforehand in r²SCAN+rVV10 in VASP. The learned potential PET-MAD ranked its faces and endings, and with D3 chose the arrangement, and but for magnetic metals and some other magnets set the film's thinning and inner displacements and each slab's far face, which DFT holds as they are. r²SCAN+rVV10 in our DFT code (PAW, 480 eV, dipole correction) relaxed up to 6 Å on each side of the interface, and the same atoms of each slab alone, for up to three pairs of endings. The values are those of the pair with the highest work of separation less the cost of its two cuts, which is the potential's less what the bare slabs gain in DFT. Band edges are those of the unstrained bulk crystals in HSE06, plus any spin–orbit shift from r²SCAN in VASP, lined up by the atoms' potentials in each slab's middle, and followed to the interface along any field there.", "check_against_measurements": {"summary": "The valence offsets were compared with published measurements on 103 pairs, whatever face was measured, and the conduction offsets on 40, many of them derived from measured gaps. They were 0.91 and 0.93 eV off (root mean square). Half of the valence offsets were within 0.38 eV, but 19 missed by over 1 eV, and the worst by 3.9 eV. Sorted afterwards, those with a face that is said to be made neutral by a partly filled plane, or with a warning of a field, did no better than predicting no change, and those with a gap of over 6 eV were about 1.2 eV off. The work and the dipole are unchecked. About a fifth of the library was added after this comparison: most of its magnets, ordered alloys and semimetals, every crystal of over 24 atoms, and those with Pr, Nd or a noble gas.", "properties": {"valence offset": {"bar": "missed, with a mean error in a change of 0.92 eV, against a bar of 0.35 and 1.76 for predicting no change", "least_change_taken_as_resolved": "0.95 eV"}, "conduction offset": {"bar": "missed, with a mean error in a change of 0.70 eV, against a bar of 0.35 and 1.42 for predicting no change", "least_change_taken_as_resolved": "0.95 eV"}}}, "known_limit": "Our DFT code often warns that a k-mesh, which is shifted off Γ, lacks the crystal's symmetry. For 107 bulk crystals with that warning, the HSE06 gaps were within 0.1 eV of VASP's. Its effect on the slabs is untested.", "warnings": ["Nothing tests how far the two crystals would react in time, or whether this interface could be grown. Other faces, endings or oxygen contents can give very different values."], "caution": "Some of these results are doubtful; see the notes after them.", "substrate": {"formula": "Rh2O3", "space_group": "Pbcn", "lattice_lengths_A": [7.244, 5.177, 5.38], "face": "(100)", "cells_in_the_ending": 1, "outer_planes_before_relaxing": "O₂, Rh₂ at 0.3 Å, O₂ at 1.1 Å, Rh₂ at 1.9 Å", "on_the_relaxed_bare_face": "each element's outermost atom lies at a depth of 0.0 Å for O and 0.3 Å for Rh", "hse06_gap_eV": 2.56, "r2scan_rvv10_gap_without_spin_orbit_coupling_eV": 0.99, "spin_orbit_coupling_included": true, "bare_ionisation_energy_eV": 6.06, "bare_electron_affinity_eV": 3.5}, "film": {"formula": "GaP", "space_group": "F-43m", "lattice_lengths_A": [5.434, 5.434, 5.434], "face": "(100)", "cells_in_the_ending": 2, "outer_planes_before_relaxing": "Ga, P₂ at 1.4 Å, Ga₂ at 2.7 Å", "on_the_relaxed_bare_face": "each element's outermost atom lies at a depth of 0.0 Å for Ga and 0.2 Å for P", "note": "The lattice lengths are the unstrained crystal's, and the bare levels the strained film's.", "hse06_gap_eV": 2.21, "r2scan_rvv10_gap_without_spin_orbit_coupling_eV": 1.79, "spin_orbit_coupling_included": true, "bare_ionisation_energy_eV": 5.13, "bare_electron_affinity_eV": 2.91}, "fit": "2 cells of GaP(100) on 1 of Rh₂O₃(100), with [001] along [010], in 27.9 Å² and 98 atoms; the film is strained by −1.0% and −4.7% in the plane and +2.7% along its normal", "values": {"valence_offset_eV": 0.81, "conduction_offset_eV": 0.46, "work_of_separation_J_per_m2": 2.55, "shortest_distance_across_A": 2.04, "interface_dipole_eV": -0.13, "alignment": "staggered (type II), with the lower conduction edge in Rh₂O₃ and the higher valence edge in GaP"}, "standard_errors": {}, "definitions": {"valence_offset_eV": "The film's valence edge less the substrate's.", "conduction_offset_eV": "The film's conduction edge less the substrate's.", "work_of_separation_J_per_m2": "The energy to part the interface into two relaxed slabs, with the film still strained.", "shortest_distance_across_A": "The shortest distance between an atom of the substrate and one of the film.", "interface_dipole_eV": "How far joining raises the film's levels against the substrate's, from where a common vacuum level puts them."}, "search": ["the learned potential PET-MAD, with D3's dispersion, relaxed 32 placings of 2 pairs of endings, and has a work of separation of 2.49 J/m² for this one", "Rh₂O₃ ends, before relaxing and in one cell of its face, in O₂, Rh₂ at 0.3 Å, O₂ at 1.1 Å, Rh₂ at 1.9 Å", "GaP(100) is made neutral by a partly filled outer plane, and ends, before relaxing and in 2 cells of its face, in Ga, P₂ at 1.4 Å, Ga₂ at 2.7 Å"], "other_endings": ["in the same DFT with GaP ending in P, Ga₂ at 1.4 Å, P₂ at 2.7 Å, which ranks 0.20 J/m² behind: valence offset +0.98 eV, conduction offset +0.63 eV, dipole +1.60 eV and work of separation 2.70 J/m², with a bare ionisation energy of 6.68 eV for GaP and Ga–O nearest across (its joined cell's furthest atom, of O, moved 1.35 Å; less sure, for a field in a slab, states deep in a bare slab's gap and a rearranged joined cell)"], "bonding": "shortest distance across 2.04 Å (Ga–O, the film's atom first); contacts within 1.17 times their covalent radii and 0.7 Å of both atoms' shortest: Ga–O 7.2 per nm² at 2.04–2.05 Å, P–Rh 7.2 per nm² at 2.32–2.41 Å, Ga–Rh 3.6 per nm² at 2.51 Å", "structure": {"cell_A": [[5.177, 0.0, 0.0], [0.0, 5.38, 0.0], [0.0, 0.0, 56.0]], "symbols": "O O Rh Rh O O Rh Rh O O O O Rh Rh O O Rh Rh O O O O Rh Rh O O Rh Rh O O O O Rh Rh O O Rh Rh O O O O Rh Rh O O Rh Rh O O O O Rh Rh O O Rh Rh O O O O Rh Rh O O Rh Rh O O Ga P P Ga Ga P P Ga Ga P P Ga Ga P P Ga Ga P P Ga Ga P P Ga Ga P P Ga", "substrate_atoms": 70, "positions_from_the_learned_potential_A": [[0.54, 2.04, 6.54], [4.63, 4.73, 6.53], [1.22, 0.2, 6.87], [3.96, 2.89, 6.87], [2.32, 4.04, 7.54], [2.85, 1.35, 7.54], [3.86, 5.21, 8.36], [1.31, 2.52, 8.36], [4.62, 3.27, 8.71], [0.55, 0.58, 8.71], [3.13, 0.61, 10.14], [2.04, 3.3, 10.14], [3.87, 2.52, 10.47], [1.3, 5.21, 10.47], [0.26, 1.34, 11.24], [4.92, 4.03, 11.24], [1.3, 2.85, 12.01], [3.88, 0.16, 12.01], [2.04, 4.77, 12.34], [3.14, 2.08, 12.34], [0.55, 2.08, 13.76], [4.63, 4.77, 13.76], [1.29, 0.16, 14.09], [3.88, 2.85, 14.09], [2.33, 4.04, 14.86], [2.85, 1.34, 14.86], [3.88, 5.22, 15.63], [1.29, 2.53, 15.63], [4.63, 3.3, 15.96], [0.55, 0.61, 15.96], [3.14, 0.61, 17.39], [2.04, 3.3, 17.39], [3.88, 2.53, 17.71], [1.3, 5.22, 17.71], [0.26, 1.34, 18.48], [4.92, 4.04, 18.48], [1.3, 2.85, 19.26], [3.88, 0.16, 19.26], [2.04, 4.77, 19.58], [3.14, 2.08, 19.58], [0.55, 2.08, 21.01], [4.63, 4.77, 21.01], [1.29, 0.16, 21.33], [3.88, 2.85, 21.33], [2.33, 4.04, 22.1], [2.85, 1.34, 22.1], [3.88, 5.22, 22.88], [1.29, 2.53, 22.88], [4.63, 3.3, 23.2], [0.55, 0.61, 23.2], [3.14, 0.61, 24.63], [2.04, 3.3, 24.63], [3.88, 2.53, 24.95], [1.3, 5.22, 24.95], [0.26, 1.35, 25.72], [4.92, 4.03, 25.72], [1.3, 2.85, 26.5], [3.88, 0.16, 26.5], [2.03, 4.78, 26.85], [3.14, 2.08, 26.83], [0.57, 2.08, 28.23], [4.62, 4.78, 28.24], [1.28, 0.17, 28.61], [3.9, 2.83, 28.59], [2.34, 4.03, 29.41], [2.86, 1.32, 29.44], [3.86, 5.14, 30.2], [1.32, 2.53, 30.16], [4.61, 3.24, 30.46], [0.52, 0.64, 30.51], [2.46, 1.51, 49.47], [0.96, 3.06, 49.3], [3.98, 5.35, 49.3], [2.47, 4.2, 47.84], [5.06, 1.51, 47.82], [1.19, 0.17, 46.41], [3.75, 2.85, 46.41], [2.47, 1.51, 45.02], [5.06, 4.2, 45.03], [1.17, 2.85, 43.63], [3.76, 0.16, 43.63], [2.47, 4.2, 42.23], [5.06, 1.51, 42.23], [1.17, 0.16, 40.84], [3.76, 2.85, 40.84], [2.47, 1.51, 39.44], [5.06, 4.2, 39.44], [1.17, 2.85, 38.05], [3.76, 0.16, 38.05], [2.49, 4.18, 36.63], [5.04, 1.52, 36.67], [1.13, 0.15, 35.29], [3.81, 2.85, 35.23], [2.38, 1.52, 33.93], [5.06, 4.26, 33.78], [1.51, 3.1, 32.48], [3.45, 0.0, 32.48], [4.8, 1.8, 31.9]], "relaxed_positions_A": [[0.54, 2.04, 6.54], [4.63, 4.73, 6.53], [1.22, 0.2, 6.87], [3.96, 2.89, 6.87], [2.32, 4.04, 7.54], [2.85, 1.35, 7.54], [3.86, 5.21, 8.36], [1.31, 2.52, 8.36], [4.62, 3.27, 8.71], [0.55, 0.58, 8.71], [3.13, 0.61, 10.14], [2.04, 3.3, 10.14], [3.87, 2.52, 10.47], [1.3, 5.21, 10.47], [0.26, 1.34, 11.24], [4.92, 4.03, 11.24], [1.3, 2.85, 12.01], [3.88, 0.16, 12.01], [2.04, 4.77, 12.34], [3.14, 2.08, 12.34], [0.55, 2.08, 13.76], [4.63, 4.77, 13.76], [1.29, 0.16, 14.09], [3.88, 2.85, 14.09], [2.33, 4.04, 14.86], [2.85, 1.34, 14.86], [3.88, 5.22, 15.63], [1.29, 2.53, 15.63], [4.63, 3.3, 15.96], [0.55, 0.61, 15.96], [3.14, 0.61, 17.39], [2.04, 3.3, 17.39], [3.88, 2.53, 17.71], [1.3, 5.22, 17.71], [0.26, 1.34, 18.48], [4.92, 4.04, 18.48], [1.3, 2.85, 19.26], [3.88, 0.16, 19.26], [2.04, 4.77, 19.58], [3.14, 2.08, 19.58], [0.55, 2.08, 21.01], [4.63, 4.77, 21.01], [1.29, 0.16, 21.33], [3.88, 2.85, 21.33], [2.33, 4.04, 22.1], [2.85, 1.34, 22.1], [3.88, 5.22, 22.88], [1.29, 2.53, 22.88], [4.63, 3.3, 23.2], [0.55, 0.61, 23.2], [3.14, 0.61, 24.63], [2.04, 3.3, 24.63], [3.88, 2.53, 24.95], [1.3, 5.22, 24.95], [0.26, 1.35, 25.72], [4.91, 4.04, 25.72], [1.29, 2.85, 26.49], [3.88, 0.16, 26.5], [2.04, 4.77, 26.84], [3.14, 2.08, 26.83], [0.56, 2.09, 28.21], [4.62, 4.78, 28.23], [1.28, 0.17, 28.6], [3.89, 2.84, 28.58], [2.32, 4.04, 29.4], [2.86, 1.33, 29.42], [3.86, 5.15, 30.18], [1.3, 2.52, 30.14], [4.61, 3.27, 30.45], [0.51, 0.65, 30.48], [2.44, 1.48, 49.45], [0.94, 3.04, 49.29], [3.96, 5.32, 49.29], [2.45, 4.18, 47.82], [5.04, 1.49, 47.8], [1.17, 0.14, 46.39], [3.74, 2.83, 46.39], [2.46, 1.48, 45.0], [5.05, 4.18, 45.02], [1.16, 2.83, 43.61], [3.75, 0.14, 43.61], [2.45, 4.17, 42.22], [5.04, 1.48, 42.22], [1.16, 0.14, 40.82], [3.75, 2.83, 40.82], [2.45, 1.48, 39.43], [5.04, 4.17, 39.43], [1.16, 2.83, 38.03], [3.75, 0.14, 38.03], [2.47, 4.16, 36.61], [5.02, 1.5, 36.66], [1.1, 0.13, 35.28], [3.79, 2.82, 35.21], [2.35, 1.5, 33.91], [5.04, 4.23, 33.75], [1.57, 3.13, 32.45], [3.5, 0.06, 32.45], [4.83, 1.85, 31.91]], "largest_force_eV_per_A": 0.031}, "notes_on_the_results": {"warnings": ["GaP's bare levels, and so the dipole, are those of its partly filled plane, and may be far from a real surface's. So may the line-up, where the crystals hardly bond."]}, "run_times": ["structure search with the learned potential PET-MAD and D3 (98 atoms): 287 s on 16 vCPUs (AMD EPYC).", "r²SCAN+rVV10 potentials and edges of a bulk crystal in our DFT code, 2 runs (2 to 20 atoms): 3 to 10 s each on 16 vCPUs (AMD EPYC).", "HSE06 band edges of a bulk crystal in our DFT code (20 atoms): 6 s on 60 vCPUs (AMD EPYC).", "HSE06 band edges of a bulk crystal in our DFT code (2 atoms): 8 s on 16 vCPUs (Intel Xeon).", "r²SCAN+rVV10 relaxation of a slab in our DFT code, 5 runs (28 to 98 atoms): 42 to 365 s each on 16 vCPUs (AMD EPYC).", "r²SCAN+rVV10 single point of a slab in our DFT code, 5 runs (28 to 98 atoms): 12 to 114 s each on 16 vCPUs (AMD EPYC, Intel Xeon)."]}